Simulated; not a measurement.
{"formula": "SrIrCl6", "space_group": "C2/c", "property": "orbital make-up of the electronic states", "method": {"name": "r²SCAN+rVV10, with Löwdin's projections of the states", "program": "our DFT code", "known_error": "In our tests on 61 crystals, our DFT code and VASP agreed within 0.05 eV on a centre and 1 point on a share nine times in ten, but another choice of orbitals often changes a share by 10 to 60% of itself, and typically moves a centre by 0.1 eV, or by 0.3 for an early metal's d and 0.7 for a metal's p."}, "notes": ["Our DFT code projects the states on free atoms' orbitals, made orthogonal by Löwdin's method, and our own script averages over energy, so counts and shares are approximate.", "A shell's centre is the mean energy of the middle 80% of its filled states, over all its element's atoms, and its marks are the means around their 10% and 90% points. Its count includes its share of the bonds, so a formally empty shell has one too.", "Energies are from the Fermi level, and states are counted down to −12 eV, or −17 for Cl 3p. A shell may have gaps between its marks, so its centre is a mean and needn't be a level. Weight in a distant band can pull a mark far out, and the centre too.", "Densities of states are of both spins, and are converged to about 5%, except beside narrow peaks and in dips. Those at the Fermi level are averaged over about 0.1 eV, so beside a steep edge they take in its tail.", "The rest of the states lies in shells that aren't named, such as most elements' outer s, or in no orbital, as between the atoms. Most metals' empty p shells aren't projected on, so their neighbours' counts and shares take in part of that weight.", "The empty d shell of Sr is projected on for the shares, and not for the counts.", "The d shell of Sr is wide enough to take in part of the neighbours' states, so its weight at the Fermi level can be too high.", "These states are calculated without spin–orbit coupling, which would split Ir 5d.", "The remaining notes are on the crystal's structure and ground state.", "Without a U, r²SCAN+rVV10 can turn an insulating oxide or halide with moments into a metal.", "The magnetic orders were compared without spin–orbit coupling, which is strong on Ir, and can change which is lowest.", "r²SCAN+rVV10 can give a metal moments that are too large, or that the real one lacks, and can choose the wrong order."], "caution": "The crystal's structure or ground state is in some doubt; see the notes after the results.", "structure": {"cell": {"a": 9.258, "b": 8.09, "c": 10.399, "beta": 94.68}, "sites": [["Sr", "4e", 0, 0.525, 0.25], ["Ir", "4c", 0.25, 0.25, 0], ["Cl", "8f", 0.0218, 0.1738, 0.9173], ["Cl", "8f", 0.1813, 0.4729, 0.503], ["Cl", "8f", 0.1857, 0.2131, 0.2117]], "relaxed_in": "r²SCAN+rVV10", "starting_structure": "a guess, made by putting other elements into another crystal's structure, and relaxing or resizing it with learned potentials"}, "values": {"filled_shells": {"Ir 5d": {"electrons_per_atom": 7.1, "centre_eV": -3.19, "lower_mark_eV": -5.3, "upper_mark_eV": -0.4}, "Cl 3p": {"electrons_per_atom": 5.4, "centre_eV": -2.87, "lower_mark_eV": -5.2, "upper_mark_eV": -1.2}}, "states_at_the_fermi_level_per_eV_per_atom": 0.43, "mean_states_per_eV_per_atom_in_ranges_from_the_fermi_level": {"−1.5 to 0 eV": 0.65, "−0.3 to 0 eV": 0.39, "0 to 0.3 eV": 0.39, "0 to 1.5 eV": 0.082}, "shares_at_the_fermi_level_percent": {"Ir 5d": 54, "Cl 3p": 44, "Sr 4d": 1, "the rest": 1}, "states_at_the_fermi_level_per_eV_per_atom_of_its_element": {"Sr 4d": 0.036, "Ir 5d": 1.84, "Cl 3p": 0.25}}, "ground_state": {"method": "r²SCAN+rVV10", "program": "our DFT code", "energy_above_hull_meV_per_atom": 0, "magnetic_order": "ferromagnetic", "kind_of_order_is_decided_in_this_method": false}, "notes_on_the_results": {"notes": ["Within 1.5 eV of the Fermi level the density of states, per eV and atom and averaged over about 0.1 eV, is highest (1.38) at the lower end of that range. Within 1.5 eV of the Fermi level it is lowest (0.000) at +1.30 eV.", "The remaining notes are on the crystal's structure and ground state.", "The magnetic order is undecided, since the lowest states are too close to rank with confidence."]}, "run_times": {"this_property": ["Our DFT code, r²SCAN+rVV10 single point with density of states, 2 runs (16 atoms, 144 k-points, 847-point k-mesh for the density of states, spin-polarised): 2.9 to 3.4 min each on 16 vCPUs (Intel Xeon).", "Of these, the runs added for the analysis of the shells (methods run: r²SCAN+rVV10) used 46 vCPU-minutes.", "Of these, the runs added for the analysis of the Fermi level (methods run: r²SCAN+rVV10) used 54 vCPU-minutes.", "A calculation may also rest on runs that weren't added for it."]}}